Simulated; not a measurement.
{"title": "Ordered monolayers of R–Si(OH)₃ (R = 1H,1H,2H,2H-perfluorodecyl) on hydroxylated rutile SnO₂(110), with 4.7 terminal OH and 4.7 bridging OH per nm²", "method": "Plane-wave PAW DFT in VASP 6.6.1, at 0 K with no vibrations. rev-vdW-DF2 relaxed the structures, and r²SCAN+rVV10, optB88-vdW and BEEF-vdW are single points on those. The three vdW-DFs use VASP's recommended PAW datasets at 500 eV, and r²SCAN+rVV10 harder ones at 600 eV. The single points have real-space projectors, a dipole correction and on a metal a finer mesh of k-points than the relaxations. Smearing is Gaussian, of 0.15 eV on a metal and otherwise 0.03, and energies are extrapolated to none. At each density, rigid molecules with extended chains were packed from random starts, the learned potential PET-MAD-S with D3 relaxed and varied the best of those, and DFT relaxed the lowest few. The free molecule is the lowest of up to four conformers, with its chain extended.", "known_errors": "This kind of calculation missed our marks against measured monolayers, each of which was compared at its measured density, or else at the one with the lowest energy per molecule. For 33 layers the change of work function was off by 0.5 to 0.6 eV (69 to 87%, by the functional), mostly too negative, which is about as poor as guessing one value. Only 8 of those were measured from a clean face, and there rev-vdW-DF2 was off by 0.4 eV (56%). The tilts of 22 were off by 23° (109%), mostly too large. The thicknesses of 13 were off by 18%, and the densities of 18 by 19%, both mostly too small. The energies are unchecked. A second, harder search of 55 random layers found a packing over 0.1 eV lower for 3 of them, by up to 0.3 eV (16%). It moved their changes of work function, which depend strongly on the packing, by about 0.14 eV (12%) on average, and by up to 1.6 eV. Finer k-points moved 16 layers' energies by at most 0.02 eV (0.3% on average). The layer is a perfect crystal with at most three molecules in its cell, on a flat face. So small a cell can space the heads unevenly, which overstates a layer's crowding. A real layer has disordered chains, domains and pinholes, and may rebuild the face, as thiolates do on Cu, Ag and Au by binding adatoms. The search started from the stated form of the head, with acidic protons free to move, so another form may be lower. No barrier to forming the layer, or to its falling apart, was calculated. The energies leave out the entropy that a gas loses on binding, and any solvent, so they don't by themselves say which density forms. Its silanols aren't condensed with each other, as a real silane layer's partly are.", "face": {"name": "hydroxylated rutile SnO₂(110), with 4.7 terminal OH and 4.7 bridging OH per nm²", "made": "The slab was cut from the bulk crystal, with 4 trilayers, of which the lowest 2 are held. Water was split on it, at places that were sought with the learned potential PET-MAD and ranked in r²SCAN+rVV10. Its back has the same ending, which is held too. It keeps the lattice constants of r²SCAN+rVV10, and was relaxed again in each layer's own cell.", "caveat": "Binding on this face changes with the number of layers. On the bare slab, split water is bound about 0.1 eV (6%) more weakly than with five or six."}, "molecule": {"formula": "C₁₀H₇F₁₇O₃Si", "smiles": "O[Si](O)(O)CCC(F)(F)C(F)(F)C(F)(F)C(F)(F)C(F)(F)C(F)(F)C(F)(F)C(F)(F)F", "R": "1H,1H,2H,2H-perfluorodecyl"}, "equation": "O–H* + R–Si(OH)₃ → O–Si(OH)₂R* + H₂O", "notation": "* marks what is on the face, and a negative energy is downhill from the clean face and the gas. A tilt is from the face's normal, and the thickness runs from the clean face's highest atom to each molecule's highest, both other than H, and is averaged over the cell's molecules. The change of work function is that of the vacuum level over the face, against that under the slab. It leaves out band bending.", "layers": [{"molecules_per_nm²": 3.11, "area_per_molecule_Å²": 32.2, "molecules_in_the_cell": 2, "k_points": "2×3", "energy_of_the_equation_per_molecule_eV": {"rev-vdW-DF2": -1.16, "r²SCAN+rVV10": -1.41, "optB88-vdW": -1.74, "BEEF-vdW": -1.07}, "energy_per_area_in_rev-vdW-DF2_eV_per_nm²": -3.6, "change_of_work_function_eV": {"rev-vdW-DF2": 1.04, "r²SCAN+rVV10": 1.09, "optB88-vdW": 1.05, "BEEF-vdW": 1.06}, "tilt_of_each_tail_degrees": [36, 39], "thickness_Å": 12.7, "gauche_bonds_within_the_cell's_tails": 0, "each_molecule's_bonds_to_the_face_Å": ["Si–O 1.65", "Si–O 1.69"], "packings_relaxed_with_the_potential": 80, "DFT's_other_packings_above_it_eV_per_molecule": [0.09, 0.1]}, {"molecules_per_nm²": 2.33, "area_per_molecule_Å²": 42.9, "molecules_in_the_cell": 1, "k_points": "3×3", "energy_of_the_equation_per_molecule_eV": {"rev-vdW-DF2": -1.12, "r²SCAN+rVV10": -1.44, "optB88-vdW": -1.67, "BEEF-vdW": -1.04}, "energy_per_area_in_rev-vdW-DF2_eV_per_nm²": -2.6, "change_of_work_function_eV": {"rev-vdW-DF2": 1.35, "r²SCAN+rVV10": 1.41, "optB88-vdW": 1.36, "BEEF-vdW": 1.36}, "tilt_of_each_tail_degrees": [51], "thickness_Å": 10.2, "gauche_bonds_within_the_cell's_tails": 0, "each_molecule's_bonds_to_the_face_Å": ["Si–O 1.71"], "packings_relaxed_with_the_potential": 80, "DFT's_other_packings_above_it_eV_per_molecule": [0.05, 0.08]}], "between_the_densities": {"molecules_per_nm²_with_the_lowest_energy_per_molecule": {"rev-vdW-DF2": 3.11, "r²SCAN+rVV10": 2.33, "optB88-vdW": 3.11, "BEEF-vdW": 3.11}, "one_density_is_within_0.05_eV_of_the_lowest_in_every_method": true, "energy_of_each_added_molecule_eV": {"from 2.33 to 3.11 per nm²": {"rev-vdW-DF2": -1.3, "r²SCAN+rVV10": -1.3, "optB88-vdW": -2.0, "BEEF-vdW": -1.2}}, "note": "An added molecule's energy is a small difference between two layers, which magnifies their errors several times."}, "structure_of_one_layer": {"molecules_per_nm²": 3.11, "cell_Å": [[7.864, 5.499, 0.0], [-3.845, 5.499, 0.0], [0.0, 0.0, 48.0]], "atoms_Å": ["O 4.32 10.46 1.44 held", "H -3.02 5.64 1.00 held", "O 0.63 4.68 2.10 held", "H 0.10 5.42 1.69 held", "O 0.58 1.95 3.24 held", "Sn 4.66 7.29 3.46 held", "Sn 4.06 10.94 3.39 held", "O 3.49 8.96 3.63 held", "O 6.04 8.11 4.74 held", "O -0.05 0.07 5.45 held", "Sn -1.91 2.74 6.80 held", "O 3.89 8.39 6.71 held", "O 0.14 2.59 6.85 held", "Sn -2.53 6.41 6.74 held", "O 1.43 9.11 8.05 held", "O 3.28 6.48 8.87", "Sn 2.00 5.51 10.21", "O 0.56 1.99 10.07", "O 0.82 7.20 10.23", "Sn 5.23 3.68 10.12", "O 3.37 6.34 11.51", "O 5.12 3.79 12.20", "O 3.86 8.47 13.30", "Sn 3.29 6.48 13.59", "Sn 3.89 2.79 13.54", "O 5.35 6.28 13.68", "O 1.48 9.06 14.89", "H 2.04 8.31 15.31", "O 3.19 7.09 15.55", "H 3.05 6.30 16.16", "O -0.92 6.79 1.44 held", "H -0.40 7.47 1.00 held", "O 3.25 6.51 2.10 held", "H 2.72 7.25 1.69 held", "O 3.20 3.79 3.24 held", "Sn -0.59 3.63 3.46 held", "Sn -1.19 7.28 3.39 held", "O -1.75 5.30 3.63 held", "O 0.80 4.44 4.74 held", "O 2.57 1.90 5.45 held", "Sn 0.71 4.57 6.80 held", "O -1.35 4.72 6.71 held", "O 2.76 4.42 6.85 held", "Sn 0.09 8.24 6.74 held", "O -3.81 5.45 8.05 held", "O -1.96 2.82 8.88", "Sn 4.63 7.35 10.20", "O 3.17 3.83 10.06", "O 3.44 9.03 10.24", "Sn -0.01 0.02 10.13", "O -1.86 2.68 11.52", "O -0.08 0.15 12.22", "O -1.40 4.79 13.44", "Sn -1.96 2.80 13.61", "Sn 6.51 4.61 13.47", "O 0.12 2.65 13.77", "O -3.86 5.43 14.88", "O -2.17 2.87 15.65", "H 4.85 7.88 15.84", "O 1.70 8.63 1.44 held", "H 2.22 9.31 1.00 held", "O 5.87 8.34 2.10 held", "H 5.34 9.09 1.69 held", "O 5.82 5.62 3.24 held", "Sn 2.03 5.46 3.46 held", "Sn 1.43 9.11 3.39 held", "O 0.87 7.13 3.63 held", "O 3.42 6.27 4.74 held", "O 5.19 3.74 5.45 held", "Sn 3.33 6.40 6.80 held", "O 1.27 6.56 6.71 held", "O 5.38 6.26 6.85 held", "Sn 2.71 10.08 6.74 held", "O -1.19 7.28 8.05 held", "O 0.65 4.65 8.88", "Sn -0.61 3.68 10.21", "O 5.80 5.66 10.08", "O -1.80 5.36 10.25", "Sn 2.61 1.85 10.13", "O 0.74 4.52 11.54", "O 2.52 1.98 12.22", "O 1.23 6.62 13.34", "Sn 0.67 4.65 13.66", "Sn 1.28 0.97 13.53", "O 2.74 4.48 13.79", "O -1.18 7.26 14.91", "H -0.67 6.50 15.35", "O 0.37 5.20 15.61", "Si 0.93 5.10 17.16", "O 0.29 3.93 18.08", "O 2.59 4.90 16.98", "C 0.55 6.69 18.10", "C -0.14 6.36 19.43", "C -0.52 7.60 20.20", "F 0.59 8.30 20.62", "F -1.26 8.46 19.40", "C -1.38 7.30 21.46", "F -2.60 6.81 21.04", "F -0.75 6.32 22.19", "C -1.64 8.51 22.41", "F -0.49 8.76 23.10", "F -1.96 9.61 21.66", "C -2.81 8.29 23.44", "F -2.80 7.00 23.88", "F -3.99 8.54 22.80", "C -2.71 9.25 24.69", "F -2.33 10.48 24.25", "F -1.77 8.76 25.54", "C -4.06 9.40 25.47", "F -4.89 10.21 24.74", "F -4.64 8.17 25.60", "C -3.89 10.02 26.90", "F -3.02 11.07 26.84", "F -3.39 9.07 27.74", "C -5.22 10.55 27.53", "F -4.98 10.88 28.82", "F -5.67 11.64 26.89", "F -6.17 9.59 27.50", "H 0.28 3.00 17.74", "H 3.06 4.64 17.79", "H 1.48 7.25 18.28", "H -0.11 7.34 17.49", "H 0.50 5.74 20.08", "H -1.06 5.78 19.24", "Si -3.80 5.65 16.56", "O -2.30 5.28 17.08", "O -3.99 7.25 16.80", "C -5.12 4.71 17.51", "C -5.11 5.27 18.96", "C -6.31 6.13 19.27", "F -6.60 7.03 18.25", "F -7.45 5.33 19.37", "C -6.15 6.97 20.59", "F -5.30 6.29 21.43", "F -5.56 8.16 20.26", "C -7.47 7.22 21.38", "F -8.40 7.73 20.51", "F -7.89 6.01 21.85", "C -7.36 8.19 22.61", "F -6.85 9.39 22.20", "F -6.50 7.62 23.50", "C -8.74 8.48 23.33", "F -9.50 7.35 23.35", "F -9.39 9.42 22.59", "C -8.58 8.99 24.80", "F -8.06 7.99 25.56", "F -7.71 10.05 24.78", "C -9.90 9.45 25.49", "F -10.75 8.39 25.54", "F -10.48 10.46 24.77", "C -9.75 9.99 26.95", "F -10.97 10.36 27.40", "F -9.27 9.03 27.78", "F -8.93 11.06 27.00", "H -2.00 4.38 16.77", "H -4.81 7.68 16.37", "H -6.11 4.81 17.04", "H -4.88 3.64 17.53", "H -4.20 5.86 19.18", "H -5.12 4.46 19.70"]}, "run_times": ["rev-vdW-DF2 relaxation of a molecule in VASP, with the learned potential PET-MAD-S choosing the steps, 2 runs (38 atoms): 879 to 1,079 s each on 32 vCPUs (AMD EPYC).", "single points of a molecule in VASP, in rev-vdW-DF2, optB88-vdW, BEEF-vdW (38 atoms): 2,614 s on 32 vCPUs (AMD EPYC).", "single points of a molecule in VASP, in r²SCAN+rVV10 (38 atoms): 759 s on 32 vCPUs (AMD EPYC).", "rev-vdW-DF2 relaxation of a molecule in VASP, with the learned potential PET-MAD-S choosing the steps (3 atoms): 206 s on 8 vCPUs (AMD EPYC).", "single points of a molecule in VASP, in rev-vdW-DF2, optB88-vdW, BEEF-vdW (3 atoms): 410 s on 8 vCPUs (AMD EPYC).", "single points of a molecule in VASP, in r²SCAN+rVV10 (3 atoms): 295 s on 8 vCPUs (AMD EPYC).", "search over packings with the learned potential PET-MAD-S and D3 (160 atoms): 1,776 s on 32 vCPUs (AMD EPYC).", "rev-vdW-DF2 relaxation in VASP, with the learned potential PET-MAD-S choosing the steps, 11 runs (60 to 160 atoms): 476 to 2,950 s each on 32 vCPUs (AMD EPYC, Intel Xeon).", "single points in VASP, in rev-vdW-DF2, optB88-vdW, BEEF-vdW, 4 runs (60 to 160 atoms): 1,393 to 3,551 s each on 32 vCPUs (AMD EPYC).", "single points in VASP, in r²SCAN+rVV10, 4 runs (60 to 160 atoms): 1,681 to 7,930 s each on 32 vCPUs (AMD EPYC, Intel Xeon).", "single points in VASP, in rev-vdW-DF2, with spin, 2 runs (95 to 160 atoms): 934 to 1,672 s each on 32 vCPUs (AMD EPYC, Intel Xeon).", "search over packings with the learned potential PET-MAD-S and D3 (95 atoms): 592 s on 16 vCPUs (AMD EPYC)."]}